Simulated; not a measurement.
{"material": "Fd-3m MgRh₂O₄(110) on F-43m BeSe(110)", "family": "junctions of semiconductors and insulators", "design": {"substrate": "BeSe", "film": "MgRh2O4", "fit": 1}, "method": "One abrupt interface between two stoichiometric slabs in vacuum, at 0 K, with the film strained to the substrate. Indices are on the axes of each space group's standard setting. Each crystal was relaxed beforehand in r²SCAN+rVV10 in VASP. The learned potential PET-MAD ranked its faces and endings, and with D3 chose the arrangement, and but for magnetic metals and some other magnets set the film's thinning and inner displacements and each slab's far face, which DFT holds as they are. r²SCAN+rVV10 in our DFT code (PAW, 480 eV, dipole correction) relaxed up to 6 Å on each side of the interface, and the same atoms of each slab alone, for up to three pairs of endings. The values are those of the pair with the highest work of separation less the cost of its two cuts, which is the potential's less what the bare slabs gain in DFT. Band edges are those of the unstrained bulk crystals in HSE06, plus any spin–orbit shift from r²SCAN in VASP, lined up by the atoms' potentials in each slab's middle, and followed to the interface along any field there.", "check_against_measurements": {"summary": "The valence offsets were compared with published measurements on 103 pairs, whatever face was measured, and the conduction offsets on 40, many of them derived from measured gaps. They were 0.91 and 0.93 eV off (root mean square). Half of the valence offsets were within 0.38 eV, but 19 missed by over 1 eV, and the worst by 3.9 eV. Sorted afterwards, those with a face that is said to be made neutral by a partly filled plane, or with a warning of a field, did no better than predicting no change, and those with a gap of over 6 eV were about 1.2 eV off. The work and the dipole are unchecked. About a fifth of the library was added after this comparison: most of its magnets, ordered alloys and semimetals, every crystal of over 24 atoms, and those with Pr, Nd or a noble gas.", "properties": {"valence offset": {"bar": "missed, with a mean error in a change of 0.92 eV, against a bar of 0.35 and 1.76 for predicting no change", "least_change_taken_as_resolved": "0.95 eV"}, "conduction offset": {"bar": "missed, with a mean error in a change of 0.70 eV, against a bar of 0.35 and 1.42 for predicting no change", "least_change_taken_as_resolved": "0.95 eV"}}}, "known_limit": "Our DFT code often warns that a k-mesh, which is shifted off Γ, lacks the crystal's symmetry. For 107 bulk crystals with that warning, the HSE06 gaps were within 0.1 eV of VASP's. Its effect on the slabs is untested.", "warnings": ["Nothing tests how far the two crystals would react in time, or whether this interface could be grown. Other faces, endings or oxygen contents can give very different values."], "caution": "Some of these results are doubtful; see the notes after them.", "substrate": {"formula": "BeSe", "space_group": "F-43m", "lattice_lengths_A": [5.156, 5.156, 5.156], "face": "(110)", "cells_in_the_ending": 1, "outer_planes_before_relaxing": "BeSe, BeSe at 1.8 Å", "on_the_relaxed_bare_face": "each element's outermost atom lies at a depth of 0.0 Å for Se and 0.5 Å for Be", "hse06_gap_eV": 3.34, "r2scan_rvv10_gap_without_spin_orbit_coupling_eV": 3.06, "spin_orbit_coupling_included": true, "bare_ionisation_energy_eV": 6.39, "bare_electron_affinity_eV": 3.05}, "film": {"formula": "MgRh2O4", "space_group": "Fd-3m", "lattice_lengths_A": [8.526, 8.526, 8.526], "face": "(110)", "cells_in_the_ending": 1, "outer_planes_before_relaxing": "RhO₂, Mg₂Rh₂O₄ at 1.6 Å (the cut goes through a plane of Rh₂O₄, and leaves it partly filled, with RhO₂)", "on_the_relaxed_bare_face": "each element's outermost atom lies at a depth of 0.0 Å for Rh, 0.2 Å for O and 1.3 Å for Mg", "note": "The lattice lengths are the unstrained crystal's, and the bare levels the strained film's.", "hse06_gap_eV": 3.12, "r2scan_rvv10_gap_without_spin_orbit_coupling_eV": 1.57, "spin_orbit_coupling_included": true, "bare_ionisation_energy_eV": 6.09, "bare_electron_affinity_eV": 2.97}, "fit": "1 cell of MgRh₂O₄(110) on 3 of BeSe(110), with [1-10] along [1-1-2], in 56.4 Å² and 172 atoms; the film is strained by +4.7% and +4.7% in the plane and −4.0% along its normal", "values": {"valence_offset_eV": -0.42, "conduction_offset_eV": -0.64, "work_of_separation_J_per_m2": 1.98, "shortest_distance_across_A": 1.49, "interface_dipole_eV": -0.72, "alignment": "staggered (type II), with the lower conduction edge in MgRh₂O₄ and the higher valence edge in BeSe"}, "standard_errors": {}, "definitions": {"valence_offset_eV": "The film's valence edge less the substrate's.", "conduction_offset_eV": "The film's conduction edge less the substrate's.", "work_of_separation_J_per_m2": "The energy to part the interface into two relaxed slabs, with the film still strained.", "shortest_distance_across_A": "The shortest distance between an atom of the substrate and one of the film.", "interface_dipole_eV": "How far joining raises the film's levels against the substrate's, from where a common vacuum level puts them."}, "search": ["the learned potential PET-MAD, with D3's dispersion, relaxed 64 placings of 3 pairs of endings, and has a work of separation of 2.15 J/m² for this one", "BeSe ends, before relaxing and in one cell of its face, in BeSe, BeSe at 1.8 Å", "MgRh₂O₄ ends, before relaxing and in one cell of its face, in RhO₂, Mg₂Rh₂O₄ at 1.6 Å (the cut goes through a plane of Rh₂O₄, and leaves it partly filled, with RhO₂)"], "other_endings": ["in the same DFT with MgRh₂O₄ ending in RhO₂, Mg₂Rh₂O₄ at 1.5 Å, Rh₂O₄ at 3.0 Å (the cut goes through a plane of Rh₂O₄, and leaves it partly filled, with RhO₂), which ranks 0.87 J/m² behind: valence offset +0.07 eV, conduction offset −0.15 eV, dipole −0.05 eV and work of separation 1.28 J/m², with a bare ionisation energy of 6.26 eV for MgRh₂O₄ and O–Be nearest across (its joined cell's furthest atom, of Se, moved 1.19 Å; less sure, for a field in a slab, next to no gap in the joined cell and states deep in a bare slab's gap)", "in the same DFT with MgRh₂O₄ ending in MgRhO₂, Rh₂O₄ at 1.5 Å (the cut goes through a plane of Mg₂Rh₂O₄, and leaves it partly filled, with MgRhO₂), which ranks 0.90 J/m² behind: valence offset −0.18 eV, conduction offset −0.40 eV, dipole −0.03 eV and work of separation 1.25 J/m², with a bare ionisation energy of 6.54 eV for MgRh₂O₄ and O–Be nearest across (its joined cell's furthest atom, of O, moved 1.06 Å; less sure, for next to no gap in the joined cell and states deep in a bare slab's gap)"], "bonding": "shortest distance across 1.49 Å (O–Be, the film's atom first); contacts within 1.17 times their covalent radii and 0.7 Å of both atoms' shortest: O–Be 5.3 per nm² at 1.49–1.55 Å, Rh–Se 5.3 per nm² at 2.47–2.61 Å, Mg–Se 3.5 per nm² at 2.69–2.82 Å", "structure": {"cell_A": [[3.645, 5.156, 0.0], [-7.291, 5.156, 0.0], [0.0, 0.0, 53.76]], "symbols": "Be Se Be Se Be Se Be Se Be Se Be Se Be Se Be Se Be Se Be Se Be Se Be Se Be Se Be Se Be Se Be Se Be Se Be Se Be Se Be Se Be Se Be Se Be Se Be Se Be Se Be Se Be Se Be Se Be Se Be Se O Rh O Mg Mg Rh Rh O O O O O O Rh Rh O O Mg Mg Rh Rh O O O O O O Rh Rh O O Mg Mg Rh Rh O O O O O O Rh Rh O O Mg Mg Rh Rh O O O O O O Rh Rh O O Mg Mg Rh Rh O O O O O O Rh Rh O O Mg Mg Rh Rh O O O O O O Rh Rh O O Mg Mg Rh Rh O O O O O O Rh Rh O O Mg Mg Rh Rh O O O O O Rh O", "substrate_atoms": 60, "positions_from_the_learned_potential_A": [[-1.82, 7.36, 7.23], [-3.64, 6.36, 6.68], [-3.64, 5.17, 8.56], [-5.47, 3.87, 8.62], [-1.82, 7.73, 10.45], [-3.64, 6.44, 10.42], [-3.65, 5.16, 12.25], [-5.47, 3.87, 12.25], [-1.82, 7.73, 14.07], [-3.65, 6.44, 14.07], [-3.65, 5.16, 15.89], [-5.47, 3.87, 15.89], [-1.82, 7.73, 17.71], [-3.65, 6.44, 17.71], [-3.65, 5.18, 19.57], [-5.48, 3.9, 19.46], [-1.84, 7.74, 21.21], [-3.59, 6.4, 21.44], [-3.92, 5.23, 23.61], [-1.84, 8.98, 22.95], [-5.47, 7.36, 7.23], [0.0, 1.21, 6.68], [0.0, 0.01, 8.56], [1.82, 3.87, 8.62], [-5.47, 7.73, 10.45], [0.0, 1.28, 10.42], [-7.29, 5.16, 12.25], [1.82, 3.87, 12.25], [1.82, 2.58, 14.07], [0.0, 1.29, 14.07], [0.0, 0.0, 15.89], [1.82, 3.87, 15.89], [-5.47, 7.73, 17.71], [0.0, 1.29, 17.71], [3.63, 5.14, 19.49], [1.84, 3.83, 19.61], [-5.39, 7.62, 21.47], [-0.03, 1.35, 21.24], [-6.99, 5.27, 22.95], [1.64, 3.22, 23.62], [-1.82, 2.21, 7.23], [0.0, 6.36, 6.68], [0.0, 5.17, 8.56], [-1.82, 3.87, 8.62], [-1.82, 2.57, 10.45], [0.0, 6.44, 10.42], [0.0, 5.16, 12.25], [-1.82, 3.87, 12.25], [-1.82, 2.58, 14.07], [0.0, 6.44, 14.07], [0.0, 5.16, 15.89], [-1.82, 3.87, 15.89], [-1.82, 2.58, 17.71], [0.0, 6.44, 17.71], [0.01, 5.1, 19.5], [-1.84, 3.87, 19.53], [-1.87, 2.63, 21.39], [-0.01, 6.45, 21.25], [-0.57, 5.6, 23.15], [-2.0, 3.83, 23.28], [-5.25, 7.67, 47.08], [-3.76, 6.59, 46.94], [-2.01, 5.36, 46.8], [0.87, 3.32, 45.7], [-6.15, 4.42, 45.35], [-2.66, 3.92, 45.57], [-0.87, 6.45, 45.57], [-2.62, 7.62, 45.62], [0.77, 5.34, 45.47], [-4.34, 5.18, 45.62], [-1.06, 2.74, 45.48], [-1.94, 5.31, 44.22], [-3.46, 2.52, 44.26], [-1.78, 1.33, 44.23], [-3.61, 6.49, 44.16], [-5.3, 7.69, 44.09], [-0.07, 0.12, 44.11], [-4.5, 3.25, 42.7], [-0.78, 4.49, 42.76], [-4.51, 9.05, 42.74], [-6.32, 6.48, 42.74], [-0.78, 2.43, 42.72], [-4.55, 5.35, 42.75], [1.16, 5.18, 42.72], [-2.85, 7.76, 42.75], [-0.05, 0.11, 41.39], [-5.28, 7.67, 41.39], [-3.58, 6.47, 41.29], [-1.76, 1.31, 41.3], [-3.46, 2.52, 41.2], [-1.87, 5.26, 41.2], [0.95, 3.26, 39.85], [-6.29, 4.52, 39.85], [-2.66, 3.89, 39.85], [-0.84, 6.47, 39.85], [-2.61, 7.59, 39.85], [0.93, 5.35, 39.85], [-4.31, 5.18, 39.85], [-1.02, 2.59, 39.85], [-1.87, 5.26, 38.5], [-3.46, 2.52, 38.5], [-1.75, 1.31, 38.4], [-3.58, 6.47, 38.4], [-5.28, 7.68, 38.3], [-0.05, 0.11, 38.3], [-4.51, 3.26, 36.96], [-0.82, 4.52, 36.95], [-4.49, 9.04, 36.95], [-6.31, 6.47, 36.95], [-0.79, 2.44, 36.95], [-4.54, 5.35, 36.95], [1.16, 5.18, 36.96], [-2.85, 7.75, 36.95], [-0.05, 0.11, 35.61], [-5.28, 7.67, 35.61], [-3.58, 6.47, 35.51], [-1.76, 1.31, 35.51], [-3.46, 2.52, 35.41], [-1.87, 5.26, 35.41], [0.95, 3.26, 34.06], [-6.29, 4.52, 34.06], [-2.66, 3.89, 34.06], [-0.84, 6.47, 34.06], [-2.61, 7.59, 34.06], [0.93, 5.35, 34.06], [-4.31, 5.18, 34.06], [-1.02, 2.59, 34.06], [-1.87, 5.26, 32.71], [-3.46, 2.52, 32.71], [-1.75, 1.31, 32.62], [-3.58, 6.47, 32.62], [-5.28, 7.68, 32.52], [-0.05, 0.11, 32.52], [-4.51, 3.26, 31.17], [-0.82, 4.52, 31.17], [-4.49, 9.04, 31.17], [-6.31, 6.47, 31.17], [-0.79, 2.44, 31.17], [-4.54, 5.35, 31.17], [1.16, 5.18, 31.17], [-2.85, 7.75, 31.17], [-0.05, 0.11, 29.82], [-5.28, 7.67, 29.82], [-3.58, 6.47, 29.72], [-1.76, 1.31, 29.72], [-3.46, 2.52, 29.62], [-1.87, 5.26, 29.62], [0.94, 3.24, 28.11], [-6.2, 4.48, 28.27], [-2.66, 3.93, 28.29], [-0.81, 6.47, 28.28], [-2.59, 7.55, 28.32], [0.95, 5.38, 28.25], [-4.28, 5.2, 28.23], [-1.03, 2.66, 28.43], [-1.84, 5.27, 26.96], [-3.38, 2.54, 26.96], [-1.6, 1.45, 26.93], [-3.44, 6.57, 26.74], [-5.01, 7.81, 26.69], [0.15, 0.33, 26.88], [-0.83, 8.17, 25.3], [-0.59, 4.66, 25.57], [-4.29, 9.28, 25.48], [-6.15, 6.74, 25.41], [-0.3, 2.77, 26.08], [-4.31, 5.56, 25.06], [1.36, 5.2, 25.66], [-2.69, 8.07, 25.7], [-0.2, 0.63, 24.26], [1.49, 6.52, 24.25], [-0.58, 6.4, 24.41]], "relaxed_positions_A": [[-1.82, 7.36, 7.23], [-3.64, 6.36, 6.68], [-3.64, 5.17, 8.56], [-5.47, 3.87, 8.62], [-1.82, 7.73, 10.45], [-3.64, 6.44, 10.42], [-3.65, 5.16, 12.25], [-5.47, 3.87, 12.25], [-1.82, 7.73, 14.07], [-3.65, 6.44, 14.07], [-3.65, 5.16, 15.89], [-5.47, 3.87, 15.89], [-1.82, 7.73, 17.71], [-3.65, 6.44, 17.71], [-3.65, 5.18, 19.57], [-5.47, 3.89, 19.46], [-1.85, 7.75, 21.22], [-3.6, 6.4, 21.44], [-3.94, 5.23, 23.63], [-1.86, 8.99, 22.96], [-5.47, 7.36, 7.23], [0.0, 1.21, 6.68], [0.0, 0.01, 8.56], [1.82, 3.87, 8.62], [-5.47, 7.73, 10.45], [0.0, 1.28, 10.42], [-7.29, 5.16, 12.25], [1.82, 3.87, 12.25], [1.82, 2.58, 14.07], [0.0, 1.29, 14.07], [0.0, 0.0, 15.89], [1.82, 3.87, 15.89], [-5.47, 7.73, 17.71], [0.0, 1.29, 17.71], [3.63, 5.14, 19.49], [1.84, 3.84, 19.61], [-5.39, 7.63, 21.47], [-0.04, 1.35, 21.24], [-7.0, 5.29, 22.97], [1.64, 3.2, 23.64], [-1.82, 2.21, 7.23], [0.0, 6.36, 6.68], [0.0, 5.17, 8.56], [-1.82, 3.87, 8.62], [-1.82, 2.57, 10.45], [0.0, 6.44, 10.42], [0.0, 5.16, 12.25], [-1.82, 3.87, 12.25], [-1.82, 2.58, 14.07], [0.0, 6.44, 14.07], [0.0, 5.16, 15.89], [-1.82, 3.87, 15.89], [-1.82, 2.58, 17.71], [0.0, 6.44, 17.71], [0.02, 5.11, 19.51], [-1.83, 3.88, 19.53], [-1.86, 2.65, 21.38], [0.0, 6.46, 21.29], [-0.66, 5.64, 23.18], [-2.02, 3.83, 23.29], [-5.25, 7.67, 47.07], [-3.75, 6.6, 46.92], [-2.0, 5.36, 46.78], [0.88, 3.33, 45.68], [-6.15, 4.42, 45.34], [-2.65, 3.92, 45.55], [-0.86, 6.45, 45.55], [-2.62, 7.62, 45.6], [0.78, 5.34, 45.46], [-4.34, 5.19, 45.6], [-1.06, 2.75, 45.46], [-1.93, 5.32, 44.2], [-3.45, 2.52, 44.24], [-1.77, 1.33, 44.21], [-3.6, 6.49, 44.15], [-5.3, 7.69, 44.07], [-0.07, 0.13, 44.09], [-4.49, 3.25, 42.69], [-0.77, 4.49, 42.74], [-4.5, 9.06, 42.73], [-6.32, 6.49, 42.73], [-0.78, 2.43, 42.7], [-4.55, 5.35, 42.73], [1.16, 5.18, 42.71], [-2.84, 7.77, 42.73], [-0.04, 0.11, 41.38], [-5.27, 7.68, 41.38], [-3.57, 6.47, 41.28], [-1.75, 1.31, 41.28], [-3.45, 2.52, 41.18], [-1.87, 5.27, 41.18], [0.96, 3.26, 39.83], [-6.28, 4.52, 39.83], [-2.66, 3.89, 39.83], [-0.84, 6.47, 39.83], [-2.61, 7.59, 39.83], [0.93, 5.35, 39.83], [-4.3, 5.19, 39.83], [-1.02, 2.6, 39.83], [-1.87, 5.27, 38.49], [-3.45, 2.52, 38.48], [-1.75, 1.31, 38.39], [-3.57, 6.47, 38.39], [-5.28, 7.68, 38.29], [-0.04, 0.11, 38.29], [-4.51, 3.26, 36.94], [-0.81, 4.52, 36.94], [-4.48, 9.05, 36.94], [-6.31, 6.47, 36.94], [-0.78, 2.44, 36.94], [-4.53, 5.35, 36.94], [1.16, 5.19, 36.94], [-2.84, 7.75, 36.94], [-0.04, 0.11, 35.59], [-5.27, 7.68, 35.59], [-3.57, 6.47, 35.49], [-1.75, 1.31, 35.5], [-3.45, 2.52, 35.4], [-1.87, 5.27, 35.39], [0.96, 3.26, 34.05], [-6.28, 4.52, 34.05], [-2.66, 3.89, 34.05], [-0.84, 6.47, 34.05], [-2.61, 7.59, 34.05], [0.93, 5.35, 34.05], [-4.3, 5.19, 34.05], [-1.02, 2.6, 34.05], [-1.87, 5.27, 32.7], [-3.45, 2.52, 32.7], [-1.75, 1.31, 32.6], [-3.57, 6.47, 32.6], [-5.28, 7.68, 32.5], [-0.04, 0.11, 32.5], [-4.51, 3.26, 31.15], [-0.81, 4.52, 31.15], [-4.48, 9.05, 31.15], [-6.31, 6.47, 31.15], [-0.78, 2.44, 31.15], [-4.53, 5.35, 31.15], [1.16, 5.19, 31.15], [-2.84, 7.75, 31.15], [-0.04, 0.11, 29.81], [-5.27, 7.68, 29.8], [-3.57, 6.47, 29.71], [-1.75, 1.31, 29.71], [-3.45, 2.52, 29.61], [-1.87, 5.27, 29.61], [0.96, 3.25, 28.13], [-6.18, 4.49, 28.28], [-2.65, 3.93, 28.29], [-0.81, 6.48, 28.28], [-2.57, 7.57, 28.32], [0.94, 5.36, 28.25], [-4.27, 5.19, 28.22], [-1.01, 2.69, 28.43], [-1.84, 5.27, 26.97], [-3.38, 2.53, 26.97], [-1.6, 1.44, 26.94], [-3.44, 6.56, 26.75], [-5.01, 7.8, 26.71], [0.14, 0.32, 26.91], [-0.83, 8.21, 25.32], [-0.59, 4.65, 25.57], [-4.29, 9.26, 25.49], [-6.16, 6.72, 25.43], [-0.32, 2.75, 26.06], [-4.32, 5.52, 25.11], [1.37, 5.19, 25.67], [-2.71, 8.04, 25.7], [-0.21, 0.62, 24.29], [1.5, 6.6, 24.32], [-0.58, 6.41, 24.45]], "largest_force_eV_per_A": 0.035}, "notes_on_the_results": {"warnings": ["The slab of MgRh₂O₄ carries a field, by which its levels are put 0.19 eV higher at the interface than in its middle. The values are less sure for that.", "In the slab of MgRh₂O₄, the elements' potentials have shifted from the bulk's by amounts that differ by 0.37 eV, and their mean places its edges.", "Alone, the slab of MgRh₂O₄ has states deep in its gap, as a face that isn't fully reconstructed does. Its bare levels, the dipole and the work may therefore be far from a real surface's, and so may the line-up where the crystals hardly bond.", "The joined cell has next to no gap in r²SCAN, so the offsets depend on how the states there are filled.", "The joined cell has rearranged, moving an atom of O in MgRh₂O₄ by 1.6 Å, and another search could end elsewhere.", "The crystals have begun to react or mix, and the values include that. These atoms have lost at least half of their shortest bonds to their own crystal, and are bonded to the other: 1 Se of BeSe (from Be to Rh).", "Alone, the slab of MgRh₂O₄ has rearranged, moving an atom of O by 1.5 Å, much as in the joined cell. Its bare levels are that slab's, and the work is measured against it."]}, "run_times": ["structure search with the learned potential PET-MAD and D3 (172 atoms): 618 s on 16 vCPUs (AMD EPYC).", "r²SCAN+rVV10 potentials and edges of a bulk crystal in our DFT code, 2 runs (2 to 14 atoms): 5 to 6 s each on 16 vCPUs (AMD EPYC, Intel Xeon).", "HSE06 band edges of a bulk crystal in our DFT code, 2 runs (2 to 14 atoms): 9 to 12 s each on 16 vCPUs (AMD EPYC).", "r²SCAN+rVV10 relaxation of a slab in our DFT code, 7 runs (60 to 172 atoms): 41 to 1,024 s each on 16 vCPUs (AMD EPYC, Intel Xeon).", "r²SCAN+rVV10 single point of a slab in our DFT code, 7 runs (60 to 172 atoms): 32 to 494 s each on 16 vCPUs (AMD EPYC)."]}